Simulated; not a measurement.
{"film": "amorphous Sn–Zn oxide (Sn:Zn = 1:1)", "defect": "an oxygen vacancy", "series": "Oxygen vacancies in amorphous Sn–Zn oxide (Sn:Zn = 1:1), from site to site", "method": "Plane-wave PAW DFT in our DFT code, at the one k-point (¼, ¼, ¼) and at the film's own fixed lattice. r²SCAN found the structures, with the middle of a smooth cutoff at 330 eV in the searches and then at 540 eV. HSE06, DD-PBE0 and HISS are single points at those structures, at 510 eV. DD-PBE0 has 1/ε∞ = 0.263 of exact exchange, by the film's calculated ε∞, and HISS is a double range-separated hybrid. An even number of electrons was relaxed without spin, and then tested for a lower magnetic state in r²SCAN, but in the hybrids only at saddles with a narrow gap. \"HSE06, relaxed\" is no single point, but has each structure converged again in HSE06. At each charge DFT relaxed starting structures about the site, and for a full shell that stayed there a learned potential proposed more. The lowest form at the site was taken, which needn't be the lowest in the cell. Where hops were searched, it then settled, step by step, into any lower minimum that it reaches with its electrons kept, either over less than 0.2 eV or, if that minimum is no hop away, by a way no higher than its lowest hop. Values are for the settled form unless they say otherwise. A vacancy lies at that O site of the perfect film which is left over when all O are matched to those by the least movement, so it can move while trapped electrons stay on some of the same metals. An ionised one often settles at another site, and its main level then includes that move. Annealing, which wasn't done, would let an ionised one find lower sites and the glass close up further about it, and so raise its levels. Where no other start held two electrons, some moved metals or an O by 1 to 3 Å to make room for them, and how fast such a form arises is unknown. A hop moves an O or H by over 1.5 Å to another site, or changes what an H is bonded to. It keeps any trapped electrons at every minimum and saddle on its way, and in r²SCAN has a barrier back of at least 0.15 eV. Its barrier is r²SCAN's highest saddle over the start, with no zero-point energy or correction for images. Where it has several, those within 0.1 eV of that one were tested too, and some lower ones, as where its prefactor is large. Its rate adds the waiting time over any of them that lengthens the wait by a quarter or more in some method. An untested one may still be the slowest. A rate is along that one way, and counts no time in any minimum but the start. A hop's end may fall further. A single hop may be undone, so these aren't the activation energies of diffusion. Climbing-image nudged elastic bands (NEBs) ran towards the likeliest neighbouring minima. A saddle was sought at each hump, and any that converged was relaxed down both sides, until saddles, or NEBs with no hump, joined the two ends, or a few rounds had run. The lowest hops found are given, with each sort of end in turn. Rates are from harmonic transition-state theory with quantum modes and no thermal expansion, times Skodje and Truhlar's tunnelling factor for a parabolic barrier. A prefactor is one saddle's rate divided by exp(−barrier/kT), so it includes the zero-point energy, which the barrier leaves out. Every method's rate has r²SCAN's prefactor, in which any other mode within 15 cm⁻¹ of zero counts as 15. The modes are the whole cell's, at the lower cutoff. Structures and charges are r²SCAN's. A metal counts as bonded to O and to H within 2.6 and 2.35 Å for Sn and 2.5 and 2.25 Å for Zn. A bond to O is broken or made if it passes that by 0.15 Å on both sides. Coordinates are in Å from the O, the vacant site, the H or the middle of two H.", "film's_making": "The film is modelled by 6 cubic and periodic cells of 155 atoms, with no surface and no hydrogen of their own. They're fully oxidised (Sn at +4, Zn at +2), so no cation dopes them, and they have no carriers. A learned potential cooled each from a melt, at 30 K/ps from 1,900 to 700 K, at no pressure. Its cations began mixed at random, and cells so small can't show whether they would separate. r²SCAN relaxed the cells to zero pressure, though a cube keeps a shear stress, mostly of 1 to 2 GPa, and aged them: it put a vacancy (neutral, and +2) or a proton at each O, or a hydride beside each metal atom, relaxed, undid that and relaxed again, and kept forms that were over 0.04 eV lower with no O–O or metal–metal bond. A wider search can still find lower ones. A sputtered or ALD film isn't made so, and its structure may differ.", "known_errors": "A random sample of defects was repeated, across some tens of amorphous oxides of In or Sn with various other cations. At the same structures, 55 r²SCAN barriers differed in VASP by 0.04 eV (root mean square; 5% of their mean). Against the RPA at the same structures, 227 barriers differed by 14% of their mean in r²SCAN, 8% in HSE06, 7% in DD-PBE0 and 18% in HISS (root mean squares). On average r²SCAN's were 7% lower, and HISS's 7% higher. The following tests are of the same methods in amorphous In–Ga–Zn oxides, and not in this film. At 34 sites r²SCAN's search was repeated with twice the effort and another seed. Of their 50 lowest barriers, 37 stayed within 0.05 eV. The rest moved by a median of 24%, and three several-fold, mostly as the defect began in another form. At the full cutoff and with opposite finite differences, 12 hops' r²SCAN prefactors moved by 0.08 of a decade (root mean square; 20%), but the harmonic approximation itself wasn't tested. Converged again in cells eight times as large, in r²SCAN at the lower cutoff, 61 barriers moved by 0.10 eV (root mean square; 12% of their mean), and most where the defect rearranges the film widely. Nine more had saddles whose filled level lay over r²SCAN's conduction edge or within 0.3 eV of it, and at least four of those ionised. Even with their electrons kept at the defect, the nine fell by 25% on average (17% in HSE06 at those structures), and two by over 75%. ", "lab_check": "Nothing that this method gives for defects in this film has been checked against measurements. Against six measured amorphous oxides with Sn or Mg, HSE06's gaps were on average 31% too narrow, and HISS's and DD-PBE0's 12 and 15% off (root mean squares). What follows is of the same method in oxides of In, Ga and Zn alone. We found no measured barrier or rate that is known to be this defect's, so these values are unchecked. Models of films' anneals and transistors' drift that were built on like calculations have missed their tests against measurements.", "cell": {"atoms": "Sn31 Zn31 O93", "side_Å": 12.5, "film's_density_g/cm³": 6.2}, "site": "cell 1, site 131 (Sn2Zn), an O that was chosen at random, apart from its cell's others", "charges": [{"charge": "+2", "start": {"vacant_O_site_in_the_perfect_film": {"its_metals_(and_how_many_O_each_has)": "Zn at 1.95 Å (4 O), Sn at 2.08 Å (6 O), Sn at 2.09 Å (6 O)", "Bader_charge_e": -1.3, "electron's_potential_energy_over_the_mean_at_O_eV": -0.22}}, "search": "13 relaxations at neighbouring places, 22 NEBs and 24 saddles", "hops": [{"hop": "the vacancy moves", "saddles_on_the_way": 1, "film's_change": {"furthest_move": "O by 3.00 Å", "move_over_0.5_Å": "2 O, 2 Zn and 1 Sn", "bonds_broken": "1 Sn–O and 2 Zn–O", "bonds_made": "1 Sn–O and 3 Zn–O"}, "saddle": {"its_unstable_mode_moves_most": "O", "moving_O's_metals": "Sn at 1.91 Å (5 O), Zn at 1.94 Å (4 O)", "atoms_within_3.5_Å_of_the_moving_O_xyz": "O 0.00 0.00 0.00; Sn 0.45 1.84 -0.24; Zn 0.22 -1.80 -0.69; O 0.45 -2.31 1.33; O -1.82 -0.32 2.09; O -1.22 2.29 -1.28; O 1.54 1.53 -1.97; O -0.81 2.53 1.42; Zn -0.78 1.08 2.73; O 2.17 -1.98 -0.78; Sn -2.52 0.79 -1.56; Sn 2.39 -1.89 1.22; O -1.02 -2.43 -2.11; Sn -1.28 -2.24 2.30", "imaginary_wavenumber_cm⁻¹": 159}, "end": {"metals_about_the_emptied_site": "Sn2Zn"}, "end_over_the_start_eV": {"r²SCAN": -2.09, "HSE06": -2.17, "DD-PBE0": -2.18, "HISS": -2.28, "HSE06, relaxed": -2.16}, "barrier_eV": {"r²SCAN": 0.52, "HSE06": 0.46, "DD-PBE0": 0.45, "HISS": 0.4, "HSE06, relaxed": 0.46}, "barrier's_range_across_methods": {"eV": 0.11, "percent_of_their_mean": 25}, "zero-point_change_eV": 0.0, "rates": {"100 °C": {"prefactor_THz": 6.4, "log10_of_the_rate_per_second": {"r²SCAN": 5.8, "HSE06": 6.6, "DD-PBE0": 6.7, "HISS": 7.4, "HSE06, relaxed": 6.6}, "range_in_decades": 1.5}, "250 °C": {"prefactor_THz": 6.9, "log10_of_the_rate_per_second": {"r²SCAN": 7.9, "HSE06": 8.4, "DD-PBE0": 8.5, "HISS": 9.0, "HSE06, relaxed": 8.4}, "range_in_decades": 1.1}, "400 °C": {"prefactor_THz": 7.2, "log10_of_the_rate_per_second": {"r²SCAN": 9.0, "HSE06": 9.4, "DD-PBE0": 9.5, "HISS": 9.9, "HSE06, relaxed": 9.4}, "range_in_decades": 0.9}}}, {"hop": "the vacancy moves", "saddles_on_the_way": 1, "film's_change": {"furthest_move": "O by 3.15 Å", "move_over_0.5_Å": "2 O, 6 Zn and 1 Sn", "bonds_broken": "5 Zn–O", "bonds_made": "1 Sn–O and 3 Zn–O"}, "saddle": {"its_unstable_mode_moves_most": "O", "moving_O's_metals": "Sn at 1.95 Å (5 O), Zn at 1.98 Å (5 O)", "atoms_within_3.5_Å_of_the_moving_O_xyz": "O 0.00 0.00 0.00; Sn 0.50 -0.90 1.65; Zn -1.74 -0.93 -0.22; O -1.46 -1.36 1.79; O -2.63 0.81 -0.16; O -0.42 2.28 -1.65; Sn -1.53 2.46 0.06; O 2.51 -0.70 1.30; O 2.54 1.69 -0.50; O 1.09 -2.89 1.54", "imaginary_wavenumber_cm⁻¹": 113}, "end": {"metals_about_the_emptied_site": "SnZn2"}, "end_over_the_start_eV": {"r²SCAN": -1.44, "HSE06": -1.5, "DD-PBE0": -1.52, "HISS": -1.69, "HSE06, relaxed": -1.49}, "barrier_eV": {"r²SCAN": 0.81, "HSE06": 0.82, "DD-PBE0": 0.82, "HISS": 0.83, "HSE06, relaxed": 0.81}, "barrier's_range_across_methods": {"eV": 0.01, "percent_of_their_mean": 1}, "zero-point_change_eV": 0.01, "rates": {"100 °C": {"prefactor_THz": 4.1, "log10_of_the_rate_per_second": {"r²SCAN": 1.6, "HSE06": 1.5, "DD-PBE0": 1.5, "HISS": 1.5, "HSE06, relaxed": 1.6}, "range_in_decades": 0.2}, "250 °C": {"prefactor_THz": 4.6, "log10_of_the_rate_per_second": {"r²SCAN": 4.8, "HSE06": 4.8, "DD-PBE0": 4.7, "HISS": 4.7, "HSE06, relaxed": 4.8}, "range_in_decades": 0.1}, "400 °C": {"prefactor_THz": 4.8, "log10_of_the_rate_per_second": {"r²SCAN": 6.6, "HSE06": 6.5, "DD-PBE0": 6.5, "HISS": 6.5, "HSE06, relaxed": 6.6}, "range_in_decades": 0.1}}}, {"hop": "the vacancy moves", "saddles_on_the_way": 1, "film's_change": {"furthest_move": "O by 2.67 Å", "move_over_0.5_Å": "1 O, 1 Sn and 2 Zn", "bonds_broken": "2 Sn–O and 1 Zn–O", "bonds_made": "1 Sn–O"}, "saddle": {"its_unstable_mode_moves_most": "O", "moving_O's_metals": "Zn at 1.87 Å (4 O), Sn at 1.97 Å (5 O)", "atoms_within_3.5_Å_of_the_moving_O_xyz": "O 0.00 0.00 0.00; Zn 0.66 1.60 0.72; Sn 0.40 -1.49 -1.22; Zn -2.33 1.13 0.52; O -1.51 -2.08 -1.08; O -1.18 1.95 1.81; O 2.42 -1.28 -1.38; O 2.18 1.32 1.91; O -2.33 -1.38 1.82; Sn -0.59 -2.12 2.42; O 0.25 -0.48 3.33", "imaginary_wavenumber_cm⁻¹": 125}, "end": {"metals_about_the_emptied_site": "Sn3"}, "end_over_the_start_eV": {"r²SCAN": -0.08, "HSE06": -0.12, "DD-PBE0": -0.11, "HISS": -0.17, "HSE06, relaxed": -0.12}, "barrier_eV": {"r²SCAN": 0.82, "HSE06": 0.85, "DD-PBE0": 0.86, "HISS": 0.94, "HSE06, relaxed": 0.83}, "barrier's_range_across_methods": {"eV": 0.11, "percent_of_their_mean": 13}, "zero-point_change_eV": -0.04, "rates": {"100 °C": {"prefactor_THz": 160.0, "log10_of_the_rate_per_second": {"r²SCAN": 3.1, "HSE06": 2.8, "DD-PBE0": 2.6, "HISS": 1.6, "HSE06, relaxed": 2.9}, "range_in_decades": 1.5}, "250 °C": {"prefactor_THz": 150.0, "log10_of_the_rate_per_second": {"r²SCAN": 6.3, "HSE06": 6.0, "DD-PBE0": 5.9, "HISS": 5.2, "HSE06, relaxed": 6.2}, "range_in_decades": 1.1}, "400 °C": {"prefactor_THz": 150.0, "log10_of_the_rate_per_second": {"r²SCAN": 8.0, "HSE06": 7.8, "DD-PBE0": 7.7, "HISS": 7.2, "HSE06, relaxed": 7.9}, "range_in_decades": 0.9}}}]}, {"charge": "0", "start": {"vacant_O_site_in_the_perfect_film": {"its_metals_(and_how_many_O_each_has)": "Zn at 1.95 Å (4 O), Sn at 2.08 Å (6 O), Sn at 2.09 Å (6 O)", "Bader_charge_e": -1.3, "electron's_potential_energy_over_the_mean_at_O_eV": -0.22}, "trapped_electrons": {"of_the_highest_filled_level": "Sn with 4 O has 16% (and gains 0.88 e), Sn with 5 O has 7% (and gains 0.38 e)", "closest_of_those_metals": "Sn–Sn at 3.20 Å, against 3.73 in the perfect film"}}, "search": "14 relaxations at neighbouring places, 16 NEBs and 17 saddles", "ionising": "It can give electrons to the conduction band. In r²SCAN the lowest such way found has its top 0.90 eV over the start. That is only an upper bound, and has no rate, since the band lies well over its true edge at this k-point. That way is lower than any hop that was found at this charge, so in r²SCAN it would probably ionise first.", "hops": [{"hop": "the vacancy moves", "saddles_on_the_way": 2, "film's_change": {"furthest_move": "O by 3.44 Å", "move_over_0.5_Å": "1 O and 1 Zn", "bonds_broken": "1 Sn–O and 3 Zn–O", "bonds_made": "2 Sn–O and 2 Zn–O"}, "saddle": {"its_unstable_mode_moves_most": "O", "moving_O's_metals": "Sn at 1.96 Å (5 O), Zn at 1.97 Å (5 O), Zn at 2.49 Å (4 O)", "atoms_within_3.5_Å_of_the_moving_O_xyz": "O 0.00 0.00 0.00; Sn -1.33 -1.29 -0.63; Zn -0.93 1.46 0.93; Zn 0.61 -1.08 2.16; O 0.72 0.92 2.25; O -2.49 -0.08 0.93; O -0.27 -1.46 -2.40; O 2.20 0.83 -1.61; Sn 1.52 -0.69 -2.74; Zn -1.35 2.00 -2.17; Sn 3.29 -0.25 -0.30; O -2.85 -0.40 -1.70; O 2.62 -1.80 -1.40", "imaginary_wavenumber_cm⁻¹": 139}, "end": {"trapped_electrons": {"of_the_highest_filled_level": "Sn with 3 O has 28% (and gains 1.05 e)"}, "metals_about_the_emptied_site": "SnZn2"}, "end_over_the_start_eV": {"r²SCAN": -0.19, "HSE06": -0.22, "DD-PBE0": -0.23, "HISS": -0.27, "HSE06, relaxed": -0.24}, "barrier_eV": {"r²SCAN": 1.21, "HSE06": 1.2, "DD-PBE0": 1.2, "HISS": 1.31, "HSE06, relaxed": 1.18}, "barrier's_range_across_methods": {"eV": 0.12, "percent_of_their_mean": 10}, "zero-point_change_eV": -0.02, "rates": {"100 °C": {"prefactor_THz": 35.0, "log10_of_the_rate_per_second": {"r²SCAN": -2.7, "HSE06": -2.7, "DD-PBE0": -2.7, "HISS": -4.1, "HSE06, relaxed": -2.5}, "range_in_decades": 1.6}, "250 °C": {"prefactor_THz": 34.0, "log10_of_the_rate_per_second": {"r²SCAN": 1.9, "HSE06": 2.0, "DD-PBE0": 1.9, "HISS": 0.9, "HSE06, relaxed": 2.1}, "range_in_decades": 1.2}, "400 °C": {"prefactor_THz": 33.0, "log10_of_the_rate_per_second": {"r²SCAN": 4.5, "HSE06": 4.5, "DD-PBE0": 4.5, "HISS": 3.7, "HSE06, relaxed": 4.7}, "range_in_decades": 0.9}}}], "notes": ["The search went on past any minimum in which its electrons stayed on the same two metals, or in the same lone pair of a Sn, Sb or Ge, and counted that as its own site."]}], "note_on_the_runs": "A run of rough relaxations has up to four, with the time of all and the steps of the longest.", "run_times": ["rough r²SCAN relaxations of a search, in our DFT code, 8 runs (154 atoms): 89 to 1,102 s each on 4 vCPUs (AMD EPYC, Intel Xeon).", "rough r²SCAN bands, with their saddles and descents, in our DFT code, 38 runs (154 atoms): 166 to 4,008 s each on 4 vCPUs (AMD EPYC, Intel Xeon).", "r²SCAN saddle search and single point, in our DFT code, 5 runs (154 atoms): 211 to 602 s each on 8 vCPUs (AMD EPYC, Intel Xeon).", "single points in HSE06, DD-PBE0, HISS, with the search for lower states, in our DFT code, 8 runs (154 atoms): 38 to 60 s each on one H100.", "HSE06 saddle search and single point, in our DFT code, 4 runs (154 atoms): 28 to 36 s each on one H100.", "r²SCAN relaxation and single point, in our DFT code, 4 runs (154 atoms): 176 to 367 s each on 8 vCPUs (AMD EPYC, Intel Xeon).", "HSE06 relaxation and single point, in our DFT code, 4 runs (154 atoms): 20 to 29 s each on one H100.", "the whole cell's rough r²SCAN force constants, by finite differences, in our DFT code, 7 runs (154 atoms): 147 to 186 s each on one H100.", "single points in r²SCAN, HSE06, DD-PBE0, HISS, with the search for lower states, in our DFT code, 3 runs (154 atoms): 36 to 87 s each on one H100."]}